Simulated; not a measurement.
{"title": "Ar dissolved in TiAl₃, between its sites and at its vacancies", "series": ["Ar in intermetallic compounds, at vacancies", "Ar in intermetallic compounds, between the sites", "Light impurities in TiAl₃, at Al vacancies", "Light impurities in TiAl₃, at Ti vacancies", "Light impurities in TiAl₃, between the sites"], "method": "Plane-wave PAW DFT in VASP 6.6.1, in a neutral periodic cell of the ideal crystal, of fixed size, with no spin–orbit coupling. The supercells have no spin, though PBEsol tested the guest's main structures for a moment. The learned potentials PET-MAD-S 1.6 and PET-OMat-S 1.0 proposed structures and shaped the optimiser's steps, and give none of the values. r²SCAN relaxed them with quicker settings: a coarse 2×2×2 k-mesh, a smearing of 0.2 eV, a cutoff of 400 eV, and softer PAW datasets, some with fewer semicore shells. Those also gave the guest's force constants, by central differences with the host held still. Its final energies are single points at 500 eV, with the recommended or harder datasets, on a 5×5×4 mesh in the coarse mesh's density (Harris's energy), extrapolated from a smearing of 0.1 eV to none. For those each structure was given any symmetry that it had within 0.1 Å, and stretched to those datasets' lattice, which was relaxed at 800 eV. r²SCAN+rVV10, PBEsol and RPBE gave single points at those structures on the coarse mesh, stretched to each one's own lattice (for r²SCAN+rVV10 only to first order, by the pressure), and take r²SCAN's correction for the mesh and its force constants. Each relaxed its own gases and elements.", "search": "Each potential relaxed the guest from starts all over the crystal and within 2.8 Å of each vacancy, and shook the lowest forms. Forms with a neighbour of another element in the vacancy, and the guest at that neighbour's site, were also sought. r²SCAN screened the unlike low ones by single points, and relaxed the likeliest. A lower form can be missed, and the guest meets no other defect or guest. Twenty random cases were searched again, harder and from another seed but with the same potentials. They gave no lower interstitial, and one trap that was 0.04 eV lower. ", "definitions": "A solution energy is that of putting one guest atom in the crystal, in the lowest form found, and is positive where that costs energy. It's static unless it has the zero-point energies, of the guest and the gas alone. At a vacancy the guest may take the empty site or lie beside it, and the removed atom joins its own pure element (face-centred cubic Al; hexagonal close-packed Ti), so those energies are lower in a crystal that is poor in that element, and the sites are not for one equilibrium. A binding energy is that gained when an interstitial guest meets a vacancy that is already there. A solubility is the guests per host atom in equilibrium with 1 bar of each named gas, for an ideal gas and guests that don't meet. Above about −2 it only says how far the guest's activity must fall for the solution to be dilute, and any compound that the guest forms with the host would cap it. Values at a temperature count the guest's own harmonic vibrations and its equivalent places, but not the host's vibrations, expansion, melting or changes of phase, which can be worth a decade or two. A relaxation volume is the defect's swelling of the crystal at a fixed shape: the rise in the cell's pressure times its volume, over the bulk modulus for an even scaling of the perfect crystal. A free crystal's can differ much where the crystal is anisotropic or its atoms shift under pressure, and a small one even in sign. The strain energy is roughly what the even swelling would release, and hasn't been taken off.", "known_errors": "We found no sound measurement for this sort of guest and host, so these values are unchecked. In tests, a still finer mesh moved solution and binding energies by up to 0.07 eV (6%) in eight cases, harder datasets at 600 eV by up to 0.04 eV (1%) in six, and a self-consistent density moved five solution energies by up to 0.03 eV (1%). Seventeen metals' vacancies were within 3% of a second program's. The fine mesh's own correction can be 0.6 eV (20 to 60%), so the other methods, which borrow it, aren't wholly independent. The cell's size wasn't tested. Relaxation volumes come from the coarse mesh, and were up to 12% off for five interstitials, and probably about 20% for copper's vacancy, though one doubtful test gave 50%.", "doubts": ["Some of these results are doubtful; see the notes after them."], "host": {"name": "TiAl₃", "structure": "TiAl₃ type", "space_group": "I4/mmm (139)", "r²SCAN lattice constants, Å": [3.824, 3.824, 8.559], "r²SCAN bulk modulus, under a uniform stretch with no relaxation, GPa": 115, "supercell": "108 sites, about 11 Å or more from their images", "formation energy, eV per atom": {"r²SCAN": -0.44, "r²SCAN+rVV10": -0.44, "PBEsol": -0.4, "RPBE": -0.39}, "r²SCAN mean Bader charges, e": {"Ti": 0.91, "Al": -0.31}}, "forms": {"as an interstitial": {"solution energy, eV": {"from Ar gas": {"static": {"r²SCAN": 8.4, "r²SCAN+rVV10": 8.29, "PBEsol": 8.08, "RPBE": 8.34}, "with zero-point energies": {"r²SCAN": 8.43, "r²SCAN+rVV10": 8.32, "PBEsol": 8.1, "RPBE": 8.37}}}, "agreement": "r²SCAN, r²SCAN+rVV10, PBEsol and RPBE put the static solution energy from Ar gas from 8.08 to 8.40 eV, a spread of 4% of r²SCAN's value.", "log₁₀ of the solubility in this form": {"under Ar": {"100 °C": {"r²SCAN": -120.0, "r²SCAN+rVV10": -118.6, "PBEsol": -115.6, "RPBE": -119.3}, "400 °C": {"r²SCAN": -69.3, "r²SCAN+rVV10": -68.5, "PBEsol": -66.9, "RPBE": -68.9}, "800 °C": {"r²SCAN": -45.8, "r²SCAN+rVV10": -45.3, "PBEsol": -44.3, "RPBE": -45.5}}}, "r²SCAN's lowest form": {"form": "The guest is on a site of Al, 0.02 Å from its centre. Site with no atom of its own within 0.7 Å: Al (3.8 Å from the guest). An atom of Al (4.0 Å from the guest) lies off the sites, or shares one. An atom of Al (4.0 Å from the guest) lies off the sites, or shares one.", "guest's nearest atoms' distances, Å": {"Ti": [2.73, 2.73, 2.75, 2.75], "Al": [2.96, 2.96, 3.01, 3.01, 3.02, 3.02, 3.02, 3.02]}, "guest's Bader charge, e": -0.32, "guest's Bader volume, Å³": 16.8, "quanta of the guest's vibrations, meV": [16, 17, 26], "relaxation volume, Å³": 30.9, "strain energy of the fixed cell, eV": 0.2, "atoms around the guest (x y z from it, Å)": "Ti 2.01 -1.86 0.00; Ti 2.01 1.86 0.00; Ti -1.95 -1.93 0.00; Ti -1.95 1.93 0.00; Al 1.73 0.00 2.40; Al 1.73 0.00 -2.40; Al -2.01 0.00 2.24; Al -2.01 0.00 -2.24; Al -0.05 2.00 2.26; Al -0.05 -2.00 2.26; Al -0.05 -2.00 -2.26; Al -0.05 2.00 -2.26"}}, "at the Al vacancy": {"site": "Al has 2 kinds of site, and its lowest vacancy found is on the Wyckoff site 2b with or without the guest.", "lone vacancy's formation energy, eV": {"r²SCAN": 2.55, "r²SCAN+rVV10": 2.61, "PBEsol": 2.56, "RPBE": 2.29}, "solution energy, with the making of the vacancy, eV": {"from Ar gas": {"static": {"r²SCAN": 6.29, "r²SCAN+rVV10": 6.15, "PBEsol": 5.82, "RPBE": 6.31}, "with zero-point energies": {"r²SCAN": 6.33, "r²SCAN+rVV10": 6.18, "PBEsol": 5.86, "RPBE": 6.34}}}, "binding energy, eV": {"static": {"r²SCAN": 4.65, "r²SCAN+rVV10": 4.76, "PBEsol": 4.81, "RPBE": 4.32}, "with zero-point energies": {"r²SCAN": 4.65, "r²SCAN+rVV10": 4.76, "PBEsol": 4.81, "RPBE": 4.32}}, "agreement": "r²SCAN, r²SCAN+rVV10, PBEsol and RPBE put the static binding energy from 4.32 to 4.81 eV, a spread of 11% of r²SCAN's value.", "log₁₀ of the vacancies per host atom that would trap half of the guests": {"100 °C": {"r²SCAN": -62.7, "r²SCAN+rVV10": -64.1, "PBEsol": -64.8, "RPBE": -58.2}, "400 °C": {"r²SCAN": -34.7, "r²SCAN+rVV10": -35.5, "PBEsol": -35.9, "RPBE": -32.2}, "800 °C": {"r²SCAN": -21.7, "r²SCAN+rVV10": -22.2, "PBEsol": -22.4, "RPBE": -20.2}}, "in r²SCAN": {"form": "The guest is on a site of Al, 0.0 Å from its centre.", "guest's nearest atoms' distances, Å": {"Ti": [2.72, 2.72, 2.72, 2.72], "Al": [2.99, 2.99, 2.99, 2.99, 2.99, 2.99, 2.99, 2.99]}, "guest's Bader charge, e": -0.32, "guest's Bader volume, Å³": 16.7, "quanta of the guest's vibrations, meV": [19, 19, 28], "relaxation volume, Å³": 9.0, "strain energy of the fixed cell, eV": 0.02, "atoms around the guest (x y z from it, Å)": "Ti 1.92 -1.92 0.00; Ti -1.92 -1.92 0.00; Ti 1.92 1.92 0.00; Ti -1.92 1.92 0.00; Al 0.00 -1.98 -2.25; Al 1.98 0.00 -2.25; Al -1.98 0.00 -2.25; Al 0.00 1.98 -2.25; Al -1.98 0.00 2.25; Al 1.98 0.00 2.25; Al 0.00 1.98 2.25; Al 0.00 -1.98 2.25"}}, "at the Ti vacancy": {"lone vacancy's formation energy, eV": {"r²SCAN": 2.73, "r²SCAN+rVV10": 2.78, "PBEsol": 2.59, "RPBE": 2.4}, "solution energy, with the making of the vacancy, eV": {"from Ar gas": {"static": {"r²SCAN": 7.75, "r²SCAN+rVV10": 7.62, "PBEsol": 6.97, "RPBE": 7.37}, "with zero-point energies": {"r²SCAN": 7.78, "r²SCAN+rVV10": 7.66, "PBEsol": 7.0, "RPBE": 7.41}}}, "binding energy, eV": {"static": {"r²SCAN": 3.38, "r²SCAN+rVV10": 3.45, "PBEsol": 3.7, "RPBE": 3.37}, "with zero-point energies": {"r²SCAN": 3.37, "r²SCAN+rVV10": 3.44, "PBEsol": 3.69, "RPBE": 3.37}}, "agreement": "r²SCAN, r²SCAN+rVV10, PBEsol and RPBE put the static binding energy from 3.37 to 3.70 eV, a spread of 10% of r²SCAN's value.", "log₁₀ of the vacancies per host atom that would trap half of the guests": {"100 °C": {"r²SCAN": -45.7, "r²SCAN+rVV10": -46.7, "PBEsol": -50.0, "RPBE": -45.6}, "400 °C": {"r²SCAN": -25.4, "r²SCAN+rVV10": -25.9, "PBEsol": -27.8, "RPBE": -25.3}, "800 °C": {"r²SCAN": -16.0, "r²SCAN+rVV10": -16.3, "PBEsol": -17.5, "RPBE": -15.9}}, "in r²SCAN": {"form": "The guest is on a site of Ti, 0.64 Å from its centre.", "guest's nearest atoms' distances, Å": {"Al": [2.7, 2.7, 2.7, 2.7, 2.85, 2.85, 2.85, 2.85, 3.39, 3.39, 3.39, 3.39]}, "guest's Bader charge, e": -0.39, "guest's Bader volume, Å³": 17.5, "quanta of the guest's vibrations, meV": [19, 24, 24], "relaxation volume, Å³": 16.3, "strain energy of the fixed cell, eV": 0.06, "atoms around the guest (x y z from it, Å)": "Al 0.00 2.18 1.60; Al 0.00 -2.18 1.60; Al -2.18 0.00 1.60; Al 2.18 0.00 1.60; Al -1.96 1.96 -0.67; Al 1.96 1.96 -0.67; Al -1.96 -1.96 -0.67; Al 1.96 -1.96 -0.67; Al -1.96 0.00 -2.76; Al 1.96 0.00 -2.76; Al 0.00 1.96 -2.76; Al 0.00 -1.96 -2.76"}}}, "notes_on_the_results": {"doubts": ["In the lowest interstitial at least one of the host's atoms has left its own site, which may take a high barrier. The values assume that such an atom stays near, though it may go off altogether and leave the guest with a vacancy. By the quicker settings, the guest in the undisturbed crystal lies about 1.5 eV higher, and would have a higher solution energy, a stronger binding to vacancies and perhaps a lower barrier, by up to that much."]}, "run_times": ["a perfect crystal, relaxed in r²SCAN in VASP, 4 runs (1 to 4 atoms): 50 to 917 s each on 32 vCPUs (AMD EPYC, Intel Xeon).", "a perfect crystal, relaxed in PBEsol in VASP, 3 runs (1 to 4 atoms): 27 to 326 s each on 32 vCPUs (AMD EPYC).", "a perfect crystal, relaxed in RPBE in VASP, 3 runs (1 to 4 atoms): 27 to 406 s each on 32 vCPUs (AMD EPYC).", "a perfect crystal, relaxed in r²SCAN+rVV10 in VASP, 3 runs (1 to 4 atoms): 52 to 873 s each on 32 vCPUs (AMD EPYC).", "a reference gas, relaxed in r²SCAN in VASP, with its vibrations (1 atoms): 55 s on 16 vCPUs (AMD EPYC).", "a reference gas, relaxed in PBEsol in VASP, with its vibrations (1 atoms): 25 s on 16 vCPUs (Intel Xeon).", "a reference gas, relaxed in RPBE in VASP, with its vibrations (1 atoms): 31 s on 16 vCPUs (AMD EPYC).", "a reference gas, relaxed in r²SCAN+rVV10 in VASP, with its vibrations (1 atoms): 80 s on 16 vCPUs (Intel Xeon).", "single points in r²SCAN and r²SCAN+rVV10 in VASP, with Bader charges by critic2, and r²SCAN's levels on the fine mesh, 10 runs (107 to 109 atoms): 2,483 to 5,397 s each on 32 vCPUs (AMD EPYC, Intel Xeon).", "a PBEsol single point in VASP, on the coarse mesh, 10 runs (107 to 109 atoms): 331 to 901 s each on 16 vCPUs (AMD EPYC, Intel Xeon).", "a RPBE single point in VASP, on the coarse mesh, 10 runs (107 to 109 atoms): 461 to 1,194 s each on 16 vCPUs (AMD EPYC, Intel Xeon).", "a search for forms and paths with the learned potential PET-MAD-S 1.6, which only proposes structures (109 atoms): 1,071 s on 8 vCPUs (Intel Xeon).", "a search for forms and paths with the learned potential PET-OMat-S 1.0, which only proposes structures (109 atoms): 728 s on 8 vCPUs (AMD EPYC).", "the choice of the next runs, with any further paths from the learned potential PET-MAD-S 1.6, 18 runs: 2 to 4 s each on 4 vCPUs (AMD EPYC, Intel Xeon).", "a r²SCAN single point in VASP, to screen a proposed structure, 52 runs (107 to 109 atoms): 339 to 1,195 s each on 16 vCPUs (AMD EPYC, Intel Xeon).", "a r²SCAN relaxation in VASP, with the guest's force constants, 6 runs (108 to 109 atoms): 1,408 to 4,051 s each on 32 vCPUs (AMD EPYC, Intel Xeon).", "a r²SCAN search for a saddle in VASP, with the guest's force constants and a descent to its ends, 12 runs (109 atoms): 1,763 to 6,089 s each on 32 vCPUs (AMD EPYC, Intel Xeon).", "a r²SCAN search for a saddle in VASP, from an elastic band, with the guest's force constants and a descent to its ends, 5 runs (109 atoms): 4,775 to 8,685 s each on 32 vCPUs (AMD EPYC, Intel Xeon).", "PBEsol single points in VASP, with and without spin, 4 runs (108 to 109 atoms): 928 to 1,247 s each on 16 vCPUs (AMD EPYC, Intel Xeon).", "a search for single sites' forms with the learned potential PET-MAD-S 1.6, which only proposes structures, 2 runs (107 atoms): 213 to 386 s each on 4 vCPUs (AMD EPYC).", "a search for single sites' forms with the learned potential PET-OMat-S 1.0, which only proposes structures, 2 runs (107 atoms): 177 to 222 s each on 4 vCPUs (AMD EPYC).", "a r²SCAN relaxation in VASP, 3 runs (107 atoms): 594 to 617 s each on 32 vCPUs (AMD EPYC, Intel Xeon).", "a search for the guest's forms at a vacancy with the learned potential PET-MAD-S 1.6, which only proposes structures, 4 runs (108 atoms): 145 to 213 s each on 8 vCPUs (AMD EPYC, Intel Xeon).", "a search for the guest's forms at a vacancy with the learned potential PET-OMat-S 1.0, which only proposes structures, 2 runs (108 atoms): 74 to 131 s each on 8 vCPUs (AMD EPYC, Intel Xeon)."]}